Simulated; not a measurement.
{"formula": "YSiBO5", "space_group": "P3_121", "property": "orbital make-up of the electronic states", "method": {"name": "r²SCAN, with Löwdin's projections of the states", "program": "our DFT code", "known_error": "In our tests on 61 crystals, our DFT code and VASP agreed within 0.05 eV on a centre and 1 point on a share nine times in ten, but another choice of orbitals often changes a share by 10 to 60% of itself, and typically moves a centre by 0.1 eV, or by 0.3 for an early metal's d and 0.7 for a metal's p."}, "notes": ["Our DFT code projects the states on free atoms' orbitals, made orthogonal by Löwdin's method, and our own script averages over energy, so counts and shares are approximate.", "A shell's centre is the mean energy of the middle 80% of its filled states, over all its element's atoms, and its marks are the means around their 10% and 90% points. Its count includes its share of the bonds, so a formally empty shell has one too.", "What a shell has below the lowest energy that is counted, as in the 2s bands of N, O and F, is left out, so its count can be short.", "Energies are from the valence-band top, and states are counted down to −12 eV. A shell may have gaps between its marks, so its centre is a mean and needn't be a level. Weight in a distant band can pull a mark far out, and the centre too.", "The shares of the highest filled and the lowest empty state are means over any states that are degenerate with them. Those within 0.3 eV can differ, since a flatter band nearby can outweigh that state.", "The rest of the states lies in shells that aren't named, such as most elements' outer s, or in no orbital, as between the atoms. At the lowest empty state it is so large that the named shells are a poor description. Most metals' empty p shells aren't projected on, so their neighbours' counts and shares take in part of that weight.", "The d shell of Y is wide enough to take in part of the neighbours' states, so its weight in the filled states can be too high.", "The remaining notes are on the crystal's structure and ground state.", "The gap in r²SCAN is typically 20 to 30% too narrow, by our tests."], "caution": "The crystal's structure or ground state is in some doubt; see the notes after the results.", "values": {"filled_shells": {"Y 4d": {"electrons_per_atom": 1.0, "centre_eV": -3.55, "lower_mark_eV": -6.1, "upper_mark_eV": -1.7}, "Si 3p": {"electrons_per_atom": 0.9, "centre_eV": -4.92, "lower_mark_eV": -7.8, "upper_mark_eV": -2.5}, "B 2p": {"electrons_per_atom": 1.1, "centre_eV": -6.44, "lower_mark_eV": -8.3, "upper_mark_eV": -3.5}, "O 2p": {"electrons_per_atom": 5.0, "centre_eV": -3.48, "lower_mark_eV": -7.3, "upper_mark_eV": -1.4}}, "shares_within_0.3_eV_of_the_valence_band_top_percent": {"O 2p": 96, "Y 4d": 2, "the rest": 1}, "shares_within_0.3_eV_of_the_conduction_band_bottom_percent": {"Y 4d": 85, "O 2p": 4, "Si 3p": 1, "B 2p": 1, "the rest": 8}, "shares_of_the_highest_filled_state_percent": {"O 2p": 98, "Y 4d": 1, "the rest": 1}, "shares_of_the_lowest_empty_state_percent": {"Y 4d": 17, "Si 3p": 3, "O 2p": 3, "the rest": 77}}, "structure": {"cell": {"a": 6.58, "c": 6.678}, "sites": [["Y", "3a", 0.4132, 0, "1/3"], ["Si", "3b", 0.4313, 0, "5/6"], ["B", "3a", 0.8901, 0, "1/3"], ["O", "3b", 0.9547, 0, "5/6"], ["O", "6c", 0.1377, 0.619, 0.3402], ["O", "6c", 0.1616, 0.3567, 0.0312]], "relaxed_in": "r²SCAN", "starting_structure": "a guess, made by putting other elements into another crystal's structure, and relaxing or resizing it with learned potentials"}, "ground_state": {"method": "r²SCAN", "program": "our DFT code", "energy_above_hull_meV_per_atom": 35, "magnetic_order": "none"}, "notes_on_the_results": {"notes": ["The remaining notes are on the crystal's structure and ground state.", "Another structure of this formula, one built by analogy with a form of NdSiBO₅, in space group P3_1, lies 17 meV per atom below the crystal."]}, "run_times": {"this_property": ["Our DFT code, r²SCAN single point with density of states (24 atoms, 100 k-points, 900-point k-mesh for the density of states): 32 s on 16 vCPUs (AMD EPYC)."]}}